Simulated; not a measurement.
{"formula": "Y3ZrBi5", "space_group": "P6_3/mcm", "property": "orbital make-up of the electronic states", "method": {"name": "r²SCAN+rVV10, with Löwdin's projections of the states", "program": "our DFT code", "known_error": "In our tests on 61 crystals, our DFT code and VASP agreed within 0.05 eV on a centre and 1 point on a share nine times in ten, but another choice of orbitals often changes a share by 10 to 60% of itself, and typically moves a centre by 0.1 eV, or by 0.3 for an early metal's d and 0.7 for a metal's p."}, "notes": ["Our DFT code projects the states on free atoms' orbitals, made orthogonal by Löwdin's method, and our own script averages over energy, so counts and shares are approximate.", "A shell's centre is the mean energy of the middle 80% of its filled states, over all its element's atoms, and its marks are the means around their 10% and 90% points. Its count includes its share of the bonds, so a formally empty shell has one too.", "Energies are from the Fermi level, and states are counted down to −17 eV. A shell may have gaps between its marks, so its centre is a mean and needn't be a level. Weight in a distant band can pull a mark far out, and the centre too.", "Densities of states are of both spins, and are converged to about 5%, except beside narrow peaks and in dips. Those at the Fermi level are averaged over about 0.1 eV, so beside a steep edge they take in its tail.", "The rest of the states lies in shells that aren't named, such as most elements' outer s, or in no orbital, as between the atoms. Most metals' empty p shells aren't projected on, so their neighbours' counts and shares take in part of that weight.", "The d shell of Y is wide enough to take in part of the neighbours' states, so its weight in the filled states and at the Fermi level can be too high.", "These states are calculated without spin–orbit coupling, which would split Bi 6p."], "structure": {"cell": {"a": 9.51, "c": 6.379}, "sites": [["Y", "6g", 0.3804, 0, 0.25], ["Zr", "2b", 0, 0, 0], ["Bi", "4d", "1/3", "2/3", 0], ["Bi", "6g", 0.7301, 0, 0.25]], "relaxed_in": "r²SCAN+rVV10", "starting_structure": "a guess, made by putting other elements into another crystal's structure, and relaxing or resizing it with learned potentials"}, "values": {"filled_shells": {"Y 4d": {"electrons_per_atom": 2.0, "centre_eV": null, "lower_mark_eV": null, "upper_mark_eV": -0.7}, "Zr 4d": {"electrons_per_atom": 3.1, "centre_eV": -2.12, "lower_mark_eV": -5.9, "upper_mark_eV": -0.7}, "Bi 6s": {"electrons_per_atom": 1.7, "centre_eV": -11.09, "lower_mark_eV": -12.1, "upper_mark_eV": -7.8}, "Bi 6p": {"electrons_per_atom": 3.6, "centre_eV": -2.74, "lower_mark_eV": -4.6, "upper_mark_eV": -0.8}}, "states_at_the_fermi_level_per_eV_per_atom": 0.38, "mean_states_per_eV_per_atom_in_ranges_from_the_fermi_level": {"−1.5 to 0 eV": 0.59, "−0.3 to 0 eV": 0.29, "0 to 0.3 eV": 0.39, "0 to 1.5 eV": 0.58}, "shares_at_the_fermi_level_percent": {"Bi 6p": 51, "Y 4d": 29, "Zr 4d": 14, "Bi 6s": 2, "the rest": 4}, "states_at_the_fermi_level_per_eV_per_atom_of_its_element": {"Y 4d": 0.33, "Zr 4d": 0.5, "Bi 6s": 0.01, "Bi 6p": 0.35}}, "ground_state": {"method": "r²SCAN+rVV10", "program": "our DFT code", "energy_above_hull_meV_per_atom": 70, "magnetic_order": "none"}, "notes_on_the_results": {"notes": ["Part of Y 4d lies far down, among the s bands, which pull its lower mark down to −8.6 eV, and can pull its centre too, which comes out at −2.55 eV, so neither is given as a value.", "Within 1.5 eV of the Fermi level the density of states, per eV and atom and averaged over about 0.1 eV, is highest (0.90) at −1.30 eV. Within 1.5 eV of the Fermi level it is lowest (0.14) at +0.45 eV."]}, "run_times": {"this_property": ["Our DFT code, r²SCAN+rVV10 single point with density of states (18 atoms, 150 k-points, 704-point k-mesh for the density of states): 42 s on 16 vCPUs (AMD EPYC)."]}}